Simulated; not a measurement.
{"formula": "TeS2", "space_group": "C2", "property": "infrared spectrum", "method": {"name": "r²SCAN+rVV10, from the harmonic vibrations at Γ and the Born charges, with the response to a field in r²SCAN", "program": "dft", "known_error": "In our tests of r²SCAN on 200 measured infrared and Raman lines of 41 crystals, half of the frequencies were within 1.6% and nine in ten within 7%, soft ones worst, but no intensity was compared with a measurement."}, "notes": ["By symmetry, the optical modes are 3A + 3B, seen in both Raman and infrared spectra.", "Only a few kinds of bond are examined in naming a mode's motion, so it may also stretch others.", "The lines are at their harmonic, transverse frequencies. Stability away from Γ wasn't calculated. Intensities are areas, averaged over directions and for a mole of the formula as it's written. A relative one has the largest as 100. Brackets give the direction of the field that is absorbed. Only the main shares of the kinetic energy are given.", "The values leave out spin–orbit coupling.", "The remaining notes are on the crystal's structure and ground state.", "The gap in r²SCAN+rVV10 is typically 20 to 30% too narrow, by our tests."], "structure": {"cell": {"a": 7.885, "b": 4.171, "c": 4.919, "beta": 89.94}, "sites": [["Te", "2a", 0, 0, 0], ["S", "4c", 0.097, 0.6262, 0.6438]], "relaxed_in": "r²SCAN+rVV10", "starting_structure": "a guess, made by putting other elements into another crystal's structure, and relaxing or resizing it with learned potentials"}, "values": {"infrared_active_lines": 6, "strongest_line_cm-1": 164, "its_intensity_km_per_mol": 150, "total_intensity_km_per_mol": 279, "highest_polar_longitudinal_frequency_cm-1": 413, "lines": [{"frequency_cm-1": 130, "symmetry": "B (⊥ b)", "relative_intensity": 26, "raman_active": true, "kinetic_energy": "S 71%, Te 29%", "motion": "shifts S₂ groups"}, {"frequency_cm-1": 164, "symmetry": "A (∥ b)", "relative_intensity": 100, "raman_active": true, "kinetic_energy": "S 71%, Te 29%", "motion": "shifts S₂ groups"}, {"frequency_cm-1": 201, "symmetry": "B (⊥ b)", "relative_intensity": 15, "raman_active": true, "kinetic_energy": "S 84%, Te 16%"}, {"frequency_cm-1": 264, "symmetry": "B (⊥ b)", "relative_intensity": 31, "raman_active": true, "kinetic_energy": "S 78%, Te 22%", "motion": "stretches Te–S"}, {"frequency_cm-1": 314, "symmetry": "A (∥ b)", "relative_intensity": 8, "raman_active": true, "kinetic_energy": "S 96%", "motion": "turns S₂ groups"}, {"frequency_cm-1": 413, "symmetry": "A (∥ b)", "relative_intensity": 5, "raman_active": true, "kinetic_energy": "S 100%", "motion": "stretches S–S"}]}, "ground_state": {"method": "r²SCAN+rVV10", "program": "dft", "energy_above_hull_meV_per_atom": 52, "magnetic_order": "none"}, "notes_on_the_results": {"notes": ["The Born charges, as means over directions and each element's atoms, are 1.38 for Te and −0.69 for S. A line's dipole needn't follow from the mean Born charges, since their principal values run from −0.51 to 2.69 for Te and from −1.44 to 0.26 for S."]}, "run_times": {"this_property": ["r²SCAN+rVV10 finite-difference Γ-point phonons with their ground state (3 atoms, 200 k-points): 18 s on 16 vCPUs (AMD EPYC).", "r²SCAN DFPT permittivity and Born charges with their ground state (3 atoms, 200 k-points, 900-point k-mesh for the density and further k-points of its own for the field's response): 61 s on 4 vCPUs (AMD EPYC).", "Together these used 8.9 vCPU-minutes."]}}